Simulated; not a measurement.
{"property": "nucleation of a metal on a surface: a small cluster, flat against heaped", "metal": "Ru", "atoms": 4, "substrate": "θ-TaN(0001), with a full layer of NH in the places of the next N", "series": ["Ru clusters on θ-TaN(0001), with a full layer of NH in the places of the next N, by the number of atoms", "Clusters of 4 atoms on θ-TaN(0001), with a full layer of NH in the places of the next N, by the metal", "Clusters of 4 Ru atoms, by the substrate"], "slab": "The slab was cut from the bulk crystal, with 7 atomic layers, and Ta outermost on both sides before its top was covered. The lowest 3 are held at the bulk's places. Its cell has 108 atoms. θ-TaN has the structure of WC, and isn't the usual hexagonal phase, ε. Barrier films are mostly cubic or amorphous. The full, ordered layer is an idealised ending.", "method": "Plane-wave PAW DFT, with a dipole correction, a 3×3 k-mesh and 0.15 eV of Gaussian smearing, from which the energies are extrapolated to none. PBEsol (cutoff 510 eV) chose the structures. r²SCAN+rVV10 (510 eV) and RPBE (510 eV) relaxed those again wherever they give a value, with no wider search. All are on r²SCAN+rVV10's lattice. In the DFT code each final energy had a search for lower electronic states with collinear spins, which doesn't try every magnetic order. There is no spin–orbit, zero-point or thermal term, and no vibrations were calculated. The free atom is in each method's lowest state, which needn't be the real atom's.", "search": "The learned potentials PET-MAD-S v1.6.0 and PET-OMat-S v1.0.0 (with D3) and a third one relaxed 542 random, grown and altered starts, some of them as deep as the lone adatom, and any that split or came within 4.3 Å of its periodic image was dropped. PBEsol at 450 eV on a 2×2 k-mesh shifted off Γ began to relax 26 of their low structures, and went on with 11, of which 8 had the full settings. A potential also chose some of the relaxations' steps, but every structure here ends on DFT's own forces (at most 0.06 eV/Å, or 0.08 in the other relaxed methods).", "definitions": "A cluster is heaped if an atom sits on top of others, or stands over 1.2 Å above one and clearly further from the slab, so an upright one counts. Any other is called flat, and can be tilted, puckered or even three-dimensional. Either may be a saddle. One under which a bond of the slab has parted counts apart, as reacted. Reactions, alloying and defects weren't searched for. But for their difference, the energies are of the lower of flat and heaped, and a positive binding is a gain.", "known_errors": "This method missed our own marks against measurements. In r²SCAN+rVV10, dimers' binding on metals had a median error of 47% (0.09 eV; always guessing the measured median gives 34%), too strong in 6 of 14, with the right sign in 10 of 11 changes over 0.1 eV. Lone atoms' binding, nearly all on metals, had a median error of 26% (0.53 eV; always guessing the measured median gives 15%), too strong in 21 of 26, with the right sign in 48 of 62 changes over 0.1 eV. Whether the flat cluster of six is the lower gave the observed wetting in 50 of 59 pairs, and wrongly said 'wets' in 9 and 'does not wet' in 0, while guessing that metals alone are wetted gets 50. No nitride, silica or passivated face was among these. A search of twice the effort from another seed, on 25 random pairs of this sort, ended over 0.1 eV lower for 8 of 129 structures and as much higher for 1 (by at most 1.2 eV, or 11% of that one's binding against free atoms). It found 6 forms that the first hadn't, and missed 3. With a denser mesh (and a metal one layer thicker) or a wider sheet, the binding per atom of 12 clusters of four against free atoms moved by at most 0.09 eV (2%). Heaped less flat moved by at most 0.11 eV (10% of its mean size), but for one case whose new search missed the lowest heap, by 2.0 eV.", "doubts": ["Some of these results are doubtful; see the notes after them."], "energies_eV": {"heaped less flat, for the whole cluster (positive if flat is lower)": {"PBEsol": -2.95, "RPBE": -1.16}, "binding per atom, against lone adatoms": {"PBEsol": 0.88, "r²SCAN+rVV10": 1.01, "RPBE": 1.23}, "binding of the last atom, against a lone adatom": {"PBEsol": 1.19, "RPBE": 2.09}, "energy per atom over the bulk metal": {"PBEsol": 3.22, "r²SCAN+rVV10": 3.14, "RPBE": 2.94}, "binding per atom, against free atoms": {"PBEsol": 4.55, "r²SCAN+rVV10": 3.53, "RPBE": 3.04}, "binding against two clusters, of 2 and 2 atoms": {"PBEsol": 2.83, "r²SCAN+rVV10": 3.24, "RPBE": 2.59}}, "agreement_on_the_sign": {"heaped less flat, for the whole cluster (positive if flat is lower)": "all 2 methods agree", "binding per atom, against lone adatoms": "all 3 methods agree"}, "changes_of_form": ["In r²SCAN+rVV10 the flat cluster became heaped."], "reacted_over_the_lowest_intact_in_PBEsol_eV": -2.73, "structures_in_PBEsol": {"surface_cell_ang": [[10.15, 0.0], [-5.07, 8.79]], "flat": {"shape": "planar", "raised_atoms": 0, "distances_between_neighbours_ang": [2.19, 2.19, 2.23, 2.24, 3.13, 3.13], "each_atom's_nearest_in_the_slab_ang": ["H 2.26", "H 2.32", "H 2.47, H 2.69", "H 2.24"], "heights_over_the_clean_slab's_highest_atom_but_H_ang": [3.21, 3.31, 3.13, 3.24], "largest_move_of_a_slab_atom_but_H_ang": 0.03, "bader_charge_e": -0.07, "atoms'_Hirshfeld_moments_muB": [-0.7, -0.9, 1.0, 0.7], "moment_of_the_cell_muB": 0.0, "work_function_eV": 3.92, "binding_within_the_cluster_lifted_off_and_frozen_eV": 14.48, "binding_of_that_frozen_cluster_to_the_slab_eV": 0.76, "distance_to_its_periodic_image_ang": 7.0, "atoms_from_its_middle_ang": ["Ru 1.33 0.83 -0.01", "Ru -0.80 1.34 0.09", "Ru 0.80 -1.35 -0.09", "Ru -1.33 -0.82 0.01"], "nearest_slab_atoms_ang": ["H -1.16 -1.16 -2.19", "H 1.28 0.25 -2.20", "H -1.14 1.62 -2.19", "H 1.26 -2.57 -2.19", "H 1.28 3.06 -2.20", "N -1.21 -1.23 -3.25", "N 1.33 0.24 -3.25", "N -1.21 1.70 -3.24", "H -3.66 0.24 -2.20"]}, "heaped": {"shape": "planar", "raised_atoms": 2, "distances_between_neighbours_ang": [2.22, 2.25, 2.25, 2.5, 3.26, 3.26], "each_atom's_nearest_in_the_slab_ang": ["N 2.01, N 2.02, N 2.18", "H 3.25", "N 2.01, N 2.02, N 2.18", "H 3.26"], "heights_over_the_clean_slab's_highest_atom_but_H_ang": [1.07, 3.31, 1.07, 3.31], "largest_move_of_a_slab_atom_but_H_ang": 0.78, "bader_charge_e": 0.65, "atoms'_Hirshfeld_moments_muB": [0.2, 1.6, 0.2, 1.6], "moment_of_the_cell_muB": 3.6, "work_function_eV": 3.62, "binding_within_the_cluster_lifted_off_and_frozen_eV": 13.96, "binding_of_that_frozen_cluster_to_the_slab_eV": 4.23, "distance_to_its_periodic_image_ang": 8.1, "atoms_from_its_middle_ang": ["Ru 1.13 -0.54 -1.12", "Ru 0.91 -0.64 1.12", "Ru -1.03 0.71 -1.12", "Ru -1.01 0.47 1.12"], "nearest_slab_atoms_ang": ["N 0.78 1.35 -1.69", "N -2.12 -0.67 -2.11", "N 0.48 -2.17 -2.11", "N 3.08 -0.64 -2.10", "N -2.09 2.34 -2.10", "H -2.44 -1.21 -1.28", "H 0.17 -2.71 -1.28", "H -2.37 2.71 -1.18", "H 3.53 -0.70 -1.18", "H 1.18 2.05 -1.05", "Ta -0.41 -0.72 -3.42", "Ta -0.34 2.34 -3.37", "Ta 2.19 0.87 -3.37", "Ta -2.89 0.84 -3.39", "Ta 2.17 -2.09 -3.39"]}, "reacted": {"shape": "planar", "distances_between_neighbours_ang": [2.45, 2.45, 2.57, 2.71, 2.81], "each_atom's_nearest_in_the_slab_ang": ["N 2.02, N 2.02, N 2.11", "H 1.88, N 1.95, N 2.04, N 2.21", "H 1.91, N 1.94, N 2.03, N 2.20", "H 1.71, H 1.78, N 1.88, N 2.06"], "heights_over_the_clean_slab's_highest_atom_but_H_ang": [0.79, 1.12, 1.1, 1.13], "slab_bonds_parted": {"H–N": 2, "N–Ta": 1}, "largest_move_of_a_slab_atom_but_H_ang": 0.85, "bader_charge_e": 1.91, "atoms'_Hirshfeld_moments_muB": [0.0, 0.0, 0.0, 0.0], "moment_of_the_cell_muB": 0.0, "work_function_eV": 3.59, "distance_to_its_periodic_image_ang": 5.7, "atoms_from_its_middle_ang": ["Ru 2.16 -0.04 -0.24", "Ru 0.09 -1.31 0.09", "Ru 0.10 1.26 0.07", "Ru -2.35 0.09 0.09"], "nearest_slab_atoms_ang": ["H -1.51 1.21 1.09", "H -1.48 -1.09 1.11", "N -0.85 -0.03 -1.04", "N 1.92 -2.03 -0.43", "N 1.93 1.96 -0.44", "N -3.43 1.43 -1.02", "N 4.18 -0.04 -0.87", "N -3.43 -1.50 -0.95", "N -0.90 2.93 -0.95", "N -0.90 -3.01 -0.92", "H -1.26 3.24 -0.04", "H -1.21 -3.36 0.00", "H -3.63 -2.05 -0.10", "Ta 0.75 -0.06 -2.33", "H 4.67 0.00 0.03", "H 2.31 -2.72 0.23", "H 2.33 2.65 0.21", "Ta 3.35 1.47 -2.18", "Ta 3.34 -1.56 -2.18", "Ta -1.77 1.46 -2.29", "Ta 0.83 2.91 -2.19", "Ta 0.83 -2.99 -2.18", "Ta -1.75 -1.55 -2.27", "Ta -4.27 -0.04 -2.25"]}}, "lone_adatom": {"binding_against_the_free_atom_eV": {"PBEsol": 3.67, "r²SCAN+rVV10": 2.52, "RPBE": 1.81}, "in_PBEsol": {"each_atom's_nearest_in_the_slab_ang": ["N 1.92, N 1.92, N 1.92"], "heights_over_the_clean_slab's_highest_atom_but_H_ang": [0.68], "largest_move_of_a_slab_atom_but_H_ang": 0.3, "bader_charge_e": 0.35, "atoms'_Hirshfeld_moments_muB": [0.0], "moment_of_the_cell_muB": 0.0, "work_function_eV": 2.66}}, "free_atom's_unpaired_electrons": {"PBEsol": 4.0, "r²SCAN+rVV10": 4.0, "RPBE": 4.0}, "bulk_metal_cohesive_energy_eV": {"PBEsol": 7.77, "r²SCAN+rVV10": 6.67, "RPBE": 5.98}, "clean_slab_in_PBEsol": {"work_function_eV": 2.85}, "other_runs": "Those of the lone adatom, the clean slab and the other references are in this pair's record of two atoms, and each smaller cluster's in its own.", "notes_on_the_results": {"doubts": ["The flat cluster rests on top of the surface's caps, 2.1 Å higher than the foot of the heaped one, which reaches between them, so heaped less flat isn't a preference of shape. Starts at the lone adatom's depth left no lower intact flat one, though a flat one between them may have been missed.", "The lone adatom is only metastable. A separate search found one that stretches or opens a bond of the surface, and is more strongly bound by 0.61 eV in r²SCAN+rVV10 (20% of its binding) and 0.66 eV in RPBE (27% of its binding).", "With 2, 3 and 4 Ru a reacted structure lies lower in PBEsol, so the intact ones that the energies use are only metastable.", "The program questioned the state or energy of the flat cluster in r²SCAN+rVV10 (lower_energy_magnetic_state) and the clean slab in r²SCAN+rVV10 (lower_energy_magnetic_state).", "The clean slab is magnetic in r²SCAN+rVV10, which may be an artefact, and the energies there include whatever of that magnetism the metal quenches."]}, "run_times": ["relaxations with a learned potential, and not DFT, 5 runs (112 atoms): 1 to 26 s each on one shared H100.", "search for a cluster's structures on the learned potential PET-MAD-S v1.6.0 (112 atoms): 1,417 s on 8 vCPUs (AMD EPYC).", "search for a cluster's structures on the learned potential PET-OMat-S v1.0.0 (112 atoms): 639 s on 8 vCPUs (AMD EPYC).", "PBEsol points of a first look at a cluster, in the DFT code, 9 runs (112 atoms): 133 to 497 s each on 16 vCPUs (AMD EPYC, Intel Xeon).", "PBEsol points of a first look at a cluster (first steps chosen on PET-MAD-S v1.6.0, corrected to them), in the DFT code, 8 runs (112 atoms): 209 to 765 s each on 16 vCPUs (AMD EPYC, Intel Xeon).", "PBEsol points of a first look at a cluster (first steps chosen on PET-OMat-S v1.0.0, corrected to them), in the DFT code, 4 runs (112 atoms): 153 to 391 s each on 16 vCPUs (AMD EPYC, Intel Xeon).", "PBEsol points that relax a cluster (first steps chosen on PET-MAD-S v1.6.0, corrected to them), in the DFT code, 2 runs (112 atoms): 465 to 904 s each on 16 vCPUs (AMD EPYC, Intel Xeon).", "PBEsol points that relax a cluster, with the search for lower states (first steps chosen on PET-MAD-S v1.6.0, corrected to them), in the DFT code, 3 runs (112 atoms): 656 to 869 s each on 32 vCPUs (AMD EPYC).", "PBEsol points that relax a cluster, with the search for lower states (first steps chosen on PET-OMat-S v1.0.0, corrected to them), in the DFT code (112 atoms): 1,918 s on 32 vCPUs (Intel Xeon).", "PBEsol points that relax a cluster, with the search for lower states, in the DFT code, 2 runs (112 atoms): 440 to 501 s each on 32 vCPUs (AMD EPYC).", "search for a cluster's structures at the lone adatom's depth, on the learned potential PET-MAD-S v1.6.0, 3 runs (112 atoms): 167 to 286 s each on 16 vCPUs (AMD EPYC).", "search for a cluster's structures at the lone adatom's depth, on the learned potential PET-OMat-S v1.0.0, 3 runs (112 atoms): 70 to 191 s each on 16 vCPUs (AMD EPYC).", "PBEsol points that relax a cluster (first steps chosen on PET-MAD-S v1.6.0, corrected to them), in the DFT code (112 atoms): 282 s on 8 vCPUs (Intel Xeon).", "PBEsol points of a first look at a cluster (first steps chosen on PET-MAD-S v1.6.0, corrected to them), in the DFT code, 3 runs (112 atoms): 22 to 32 s each on one H100.", "PBEsol points of a first look at a cluster (first steps chosen on PET-OMat-S v1.0.0, corrected to them), in the DFT code, 2 runs (112 atoms): 20 to 24 s each on one H100.", "PBEsol points that relax a cluster (first steps chosen on PET-OMat-S v1.0.0, corrected to them), in the DFT code, 2 runs (112 atoms): 17 to 25 s each on one H100.", "PBEsol points that relax a cluster (first steps chosen on PET-MAD-S v1.6.0, corrected to them), in the DFT code (112 atoms): 41 s on one H100.", "PBEsol points that relax a cluster, with the search for lower states (first steps chosen on PET-OMat-S v1.0.0, corrected to them), in the DFT code, 2 runs (112 atoms): 49 to 75 s each on one H100.", "r²SCAN+rVV10 points that relax a cluster, with the search for lower states (first steps chosen on PET-MAD-S v1.6.0, corrected to them), in the DFT code (112 atoms): 3,562 s on 32 vCPUs (Intel Xeon).", "r²SCAN+rVV10 points that relax a cluster, with the search for lower states, in the DFT code, 2 runs (112 atoms): 884 to 6,422 s each on 32 vCPUs (Intel Xeon).", "RPBE points that relax a cluster, with the search for lower states (first steps chosen on PET-MAD-S v1.6.0, corrected to them), in the DFT code (112 atoms): 1,709 s on 32 vCPUs (Intel Xeon).", "PBEsol single points of a cluster lifted off its slab, with the search for lower states, in the DFT code, 2 runs (4 atoms): 57 to 61 s each on 8 vCPUs (AMD EPYC).", "RPBE points that relax a cluster, with the search for lower states, in the DFT code (112 atoms): 601 s on 32 vCPUs (AMD EPYC)."]}